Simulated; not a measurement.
{"material": "P6₃/mmc Be(0001) on Fm-3m MgO(100)", "family": "metals on semiconductors and insulators", "design": {"substrate": "MgO", "film": "Be", "fit": 1}, "method": "One abrupt interface between two stoichiometric slabs in vacuum, at 0 K, with the film strained to the substrate. Indices are on the axes of each space group's standard setting. Each crystal was relaxed beforehand in r²SCAN+rVV10 in VASP. The learned potential PET-MAD ranked its faces and endings, and with D3 chose the arrangement, and but for magnetic metals and some other magnets set the film's thinning and inner displacements and each slab's far face, which DFT holds as they are. r²SCAN+rVV10 in our DFT code (PAW, 480 eV, dipole correction) relaxed up to 6 Å on each side of the interface, and the same atoms of each slab alone, for up to three pairs of endings. The values are those of the pair with the highest work of separation less the cost of its two cuts, which is the potential's less what the bare slabs gain in DFT. Band edges are those of the unstrained bulk crystals in HSE06, plus any spin–orbit shift from r²SCAN in VASP, lined up by the atoms' potentials in each slab's middle, and followed to the interface along any field there.", "check_against_measurements": {"summary": "The barriers were compared with published measurements on 249 pairs, whatever face was measured and with a pair's two barriers related by its measured gap, and were 0.45 eV off for electrons and 0.53 for holes (root mean square), with the largest misses on wide gaps. Their differences between two substrates under one metal beat predicting none, though for electrons only narrowly without the gaps of over 5 eV, but those between two metals on one substrate didn't: they were 0.44 eV off against 0.38, though 70% of those measured at 0.2 eV or more had the right sign. The works were compared with those of 62 pairs, mostly from liquid drops on ceramics or glass and then raised by 28% (the median by which the solid metals' calculated surface energies exceed their liquids' measured surface tensions), and were 0.76 J/m² too high on average, most of all on nitrides, SiC and diamond, and their differences were worse than predicting none (1.04 against 0.54 J/m²). The dipole is unchecked. Where two metals' barriers were calculated to differ by 0.65 eV or more, the measured difference was typically a third of that, so a ranking of metals is the calculation's, and may not hold in real contacts. The 25 electron barriers that were calculated at 0.6 eV or less, with 1.5 eV or more for holes, were 0.5 eV too low on average. About a fifth of the library was added after this comparison: most of its magnets, ordered alloys and semimetals, every crystal of over 24 atoms, and those with Pr, Nd or a noble gas. Eleven electron barriers with those metals, seven of them Cr's, were then 0.77 eV off, or 0.43 without Cr on BN, which was 2.2 eV too low. Three more were stopped unfinished.", "properties": {"electron barrier": {"bar": "missed, with an error in a change of substrate of 0.63 eV, against a bar of 0.40 and 1.31 for predicting no change", "least_change_taken_as_resolved": "0.65 eV"}, "hole barrier": {"bar": "missed, with an error in a change of substrate of 0.80 eV, against a bar of 0.40 and 1.71 for predicting no change", "least_change_taken_as_resolved": "0.8 eV"}}, "failed": {"a barrier's change between two metals on one substrate": "an error of 0.44 eV, against a bar of 0.40 and 0.38 for predicting no change", "work of separation": "an error in a change of 1.04 J/m², against a bar of 0.45 and 0.54 for predicting no change"}}, "known_limit": "Against measurements of liquid metals on crystals with a gap, this method's works of separation did worse than predicting no change. They are those of ideal, clean faces, and can be many times the measured ones, above all on diamond, SiC and nitrides. Our DFT code often warns that a k-mesh, which is shifted off Γ, lacks the crystal's symmetry. For 107 bulk crystals with that warning, the HSE06 gaps were within 0.1 eV of VASP's. Its effect on the slabs is untested.", "warnings": ["Nothing tests how far the two crystals would react in time, or whether this interface could be grown. Other faces, endings or oxygen contents can give very different values."], "substrate": {"formula": "MgO", "space_group": "Fm-3m", "lattice_lengths_A": [4.185, 4.185, 4.185], "face": "(100)", "cells_in_the_ending": 1, "outer_planes_before_relaxing": "MgO, MgO at 2.1 Å", "on_the_relaxed_bare_face": "each element's outermost atom lies at a depth of 0.0 Å for O and 0.0 Å for Mg", "hse06_gap_eV": 6.69, "r2scan_rvv10_gap_without_spin_orbit_coupling_eV": 5.78, "spin_orbit_coupling_included": false, "bare_ionisation_energy_eV": 6.3, "bare_electron_affinity_eV": -0.39}, "film": {"formula": "Be", "space_group": "P6_3/mmc", "lattice_lengths_A": [2.261, 2.261, 3.574], "face": "(0001)", "cells_in_the_ending": 1, "outer_planes_before_relaxing": "Be, Be at 1.8 Å", "note": "The lattice lengths are the unstrained crystal's, and the bare levels the strained film's.", "bare_work_function_eV": 5.4}, "fit": "12 cells of Be(0001) on 6 of MgO(100), with [11-20] along [01-3], in 52.5 Å² and 180 atoms; the film is strained by +2.9% and −3.9% in the plane and +0.1% along its normal", "values": {"electron_barrier_eV": 4.31, "hole_barrier_eV": 2.38, "work_of_separation_J_per_m2": 0.65, "shortest_distance_across_A": 1.57, "interface_dipole_eV": 1.48}, "standard_errors": {}, "definitions": {"electron_barrier_eV": "The substrate's conduction edge less the Fermi level.", "hole_barrier_eV": "The Fermi level less the substrate's valence edge.", "work_of_separation_J_per_m2": "The energy to part the interface into two relaxed slabs, with the film still strained.", "shortest_distance_across_A": "The shortest distance between an atom of the substrate and one of the film.", "interface_dipole_eV": "How far joining raises the film's levels against the substrate's, from where a common vacuum level puts them."}, "search": ["the learned potential PET-MAD, with D3's dispersion, relaxed 32 placings, and has a work of separation of 0.95 J/m² for this one", "MgO ends, before relaxing and in one cell of its face, in MgO, MgO at 2.1 Å", "Be ends, before relaxing and in one cell of its face, in Be, Be at 1.8 Å"], "other_endings": [], "bonding": "shortest distance across 1.57 Å (Be–O, the film's atom first); contacts within 1.17 times their covalent radii and 0.7 Å of both atoms' shortest: Be–O 1.9 per nm² at 1.57 Å", "structure": {"cell_A": [[2.959, 5.918, 0.0], [-5.918, 5.918, 0.0], [0.0, 0.0, 43.2]], "symbols": "Mg O Mg O Mg O Mg O Mg O Mg O Mg O Mg O Mg O Mg O Mg O Mg O Mg O Mg O Mg O Mg O Mg O Mg O Mg O Mg O Mg O Mg O Mg O Mg O Mg O Mg O Mg O Mg O Mg O Mg O Mg O Mg O Mg O Mg O Mg O Mg O Mg O Mg O Mg O Mg O Mg O Mg O Mg O Mg O Mg O Mg O Mg O Mg O Mg O Mg O Mg O Mg O Mg O Mg O Be Be Be Be Be Be Be Be Be Be Be Be Be Be Be Be Be Be Be Be Be Be Be Be Be Be Be Be Be Be Be Be Be Be Be Be Be Be Be Be Be Be Be Be Be Be Be Be Be Be Be Be Be Be Be Be Be Be Be Be Be Be Be Be Be Be Be Be Be Be Be Be", "substrate_atoms": 108, "positions_from_the_learned_potential_A": [[-0.0, 8.88, 7.3], [-1.48, 4.44, 7.29], [-1.48, 4.44, 9.39], [-0.0, 8.88, 9.41], [-0.0, 5.92, 11.49], [-1.48, 4.44, 11.5], [-1.48, 4.44, 13.59], [-2.96, 5.92, 13.59], [-0.0, 8.88, 15.68], [-1.48, 4.44, 15.68], [-1.48, 4.44, 17.77], [-0.0, 2.96, 17.77], [-2.96, 2.96, 19.88], [-1.48, 4.44, 19.85], [-1.48, 4.44, 21.98], [-2.94, 2.94, 21.95], [-0.05, 8.92, 24.12], [-1.49, 4.43, 24.0], [-2.96, 5.92, 7.3], [-1.48, 7.4, 7.29], [-1.48, 7.4, 9.39], [-2.96, 5.92, 9.41], [-0.0, 8.88, 11.49], [-1.48, 7.4, 11.5], [-1.48, 7.4, 13.59], [-2.96, 8.88, 13.59], [-2.96, 5.92, 15.68], [-1.48, 7.4, 15.68], [-1.48, 7.4, 17.77], [-0.0, 5.92, 17.77], [-2.96, 5.92, 19.88], [-1.47, 7.4, 19.84], [-1.48, 7.4, 21.97], [-2.96, 5.91, 21.92], [-2.95, 5.93, 24.1], [-1.47, 7.4, 24.0], [-2.96, 8.88, 7.3], [-1.48, 10.36, 7.29], [-1.48, 10.36, 9.39], [-2.96, 8.88, 9.41], [-2.96, 5.92, 11.49], [-1.48, 10.36, 11.5], [-1.48, 10.36, 13.59], [-2.96, 11.84, 13.59], [-2.96, 8.88, 15.68], [-1.48, 10.36, 15.68], [-1.48, 10.36, 17.77], [-0.0, 8.88, 17.77], [-2.96, 8.88, 19.88], [-4.44, 4.44, 19.85], [-4.44, 4.44, 21.97], [-2.96, 8.88, 21.92], [-2.96, 8.87, 24.11], [-4.43, 4.44, 23.99], [2.96, 5.92, 7.3], [-4.44, 7.4, 7.29], [-4.44, 7.4, 9.39], [2.96, 5.92, 9.41], [-2.96, 8.88, 11.49], [-4.44, 7.4, 11.5], [-4.44, 7.4, 13.59], [0.0, 2.96, 13.59], [0.0, 0.0, 15.68], [-4.44, 7.4, 15.68], [-4.44, 7.4, 17.77], [-2.96, 5.92, 17.77], [0.0, 0.0, 19.88], [-4.44, 7.4, 19.84], [-4.43, 7.4, 21.97], [-0.02, 0.02, 21.95], [-5.86, 5.87, 24.12], [-4.44, 7.4, 24.0], [-0.0, 2.96, 7.3], [1.48, 4.44, 7.29], [1.48, 4.44, 9.39], [-0.0, 2.96, 9.41], [2.96, 5.92, 11.49], [1.48, 4.44, 11.5], [1.48, 4.44, 13.59], [0.0, 5.92, 13.59], [0.0, 2.96, 15.68], [1.48, 4.44, 15.68], [1.48, 4.44, 17.77], [-2.96, 8.88, 17.77], [0.0, 2.96, 19.88], [1.48, 4.44, 19.85], [1.49, 4.44, 21.98], [-0.02, 2.95, 21.96], [0.06, 3.0, 24.13], [1.49, 4.45, 24.0], [-0.0, 5.92, 7.3], [1.48, 7.4, 7.29], [1.48, 7.4, 9.39], [-0.0, 5.92, 9.41], [-0.0, 2.96, 11.49], [1.48, 7.4, 11.5], [1.48, 7.4, 13.59], [0.0, 8.88, 13.59], [0.0, 5.92, 15.68], [1.48, 7.4, 15.68], [1.48, 7.4, 17.77], [-2.96, 11.84, 17.77], [0.0, 5.92, 19.88], [-1.48, 1.48, 19.84], [-1.48, 1.48, 21.96], [0.02, 5.93, 21.95], [-0.05, 5.88, 24.13], [-1.48, 1.48, 24.31], [-0.87, 8.69, 35.91], [-0.72, 7.41, 34.08], [-0.87, 8.69, 32.3], [-0.73, 7.41, 30.53], [-0.85, 8.68, 28.73], [-0.69, 7.42, 26.88], [-2.1, 10.66, 35.91], [-1.96, 9.38, 34.08], [-2.1, 10.66, 32.3], [-1.95, 9.38, 30.51], [-2.09, 10.67, 28.72], [-1.96, 9.38, 26.92], [-0.37, 0.8, 35.91], [-3.19, 11.35, 34.08], [-0.37, 0.8, 32.3], [-3.18, 11.35, 30.52], [-0.4, 0.82, 28.72], [-3.19, 11.36, 26.95], [-1.61, 2.77, 35.91], [-1.46, 1.49, 34.08], [-1.61, 2.77, 32.3], [-1.46, 1.49, 30.49], [-1.6, 2.77, 28.74], [-1.47, 1.49, 25.93], [-1.85, 6.72, 35.91], [-1.71, 5.43, 34.08], [-1.85, 6.72, 32.3], [-1.7, 5.43, 30.51], [-1.84, 6.73, 28.71], [-1.7, 5.44, 26.9], [-3.09, 8.69, 35.91], [-2.94, 7.41, 34.08], [-3.09, 8.69, 32.3], [-2.94, 7.41, 30.52], [-3.08, 8.7, 28.74], [-2.94, 7.41, 26.92], [1.6, 4.74, 35.91], [-4.18, 9.38, 34.08], [1.6, 4.74, 32.3], [-4.18, 9.38, 30.51], [1.6, 4.76, 28.71], [-4.17, 9.39, 26.9], [0.37, 6.72, 35.91], [0.51, 5.43, 34.08], [0.37, 6.72, 32.3], [0.51, 5.43, 30.53], [0.35, 6.72, 28.77], [0.53, 5.47, 26.96], [-2.84, 4.74, 35.91], [-2.7, 3.46, 34.08], [-2.84, 4.74, 32.3], [-2.69, 3.47, 30.52], [-2.83, 4.75, 28.73], [-2.69, 3.46, 26.95], [-4.07, 6.72, 35.91], [-3.93, 5.43, 34.08], [-4.07, 6.72, 32.3], [-3.93, 5.44, 30.51], [-4.09, 6.73, 28.71], [-3.93, 5.44, 26.92], [0.61, 2.77, 35.91], [-5.16, 7.41, 34.08], [0.61, 2.77, 32.3], [-5.16, 7.4, 30.52], [0.61, 2.76, 28.73], [0.73, 1.5, 26.85], [-0.62, 4.74, 35.91], [-0.48, 3.46, 34.08], [-0.62, 4.74, 32.3], [-0.48, 3.46, 30.53], [-0.61, 4.74, 28.71], [-0.47, 3.42, 26.94]], "relaxed_positions_A": [[-0.0, 8.88, 7.3], [-1.48, 4.44, 7.29], [-1.48, 4.44, 9.39], [-0.0, 8.88, 9.41], [-0.0, 5.92, 11.49], [-1.48, 4.44, 11.5], [-1.48, 4.44, 13.59], [-2.96, 5.92, 13.59], [0.0, 8.88, 15.68], [-1.48, 4.44, 15.68], [-1.48, 4.44, 17.77], [0.0, 2.96, 17.77], [-2.96, 2.96, 19.87], [-1.47, 4.44, 19.87], [-1.48, 4.44, 21.98], [-2.93, 2.94, 21.98], [-0.05, 8.93, 24.1], [-1.48, 4.43, 24.04], [-2.96, 5.92, 7.3], [-1.48, 7.4, 7.29], [-1.48, 7.4, 9.39], [-2.96, 5.92, 9.41], [-0.0, 8.88, 11.49], [-1.48, 7.4, 11.5], [-1.48, 7.4, 13.59], [-2.96, 8.88, 13.59], [-2.96, 5.92, 15.68], [-1.48, 7.4, 15.68], [-1.48, 7.4, 17.77], [0.0, 5.92, 17.77], [-2.96, 5.92, 19.87], [-1.47, 7.4, 19.87], [-1.48, 7.4, 21.98], [-2.96, 5.92, 21.95], [-2.95, 5.93, 24.08], [-1.47, 7.4, 24.03], [-2.96, 8.88, 7.3], [-1.48, 10.36, 7.29], [-1.48, 10.36, 9.39], [-2.96, 8.88, 9.41], [-2.96, 5.92, 11.49], [-1.48, 10.36, 11.5], [-1.48, 10.36, 13.59], [-2.96, 11.84, 13.59], [-2.96, 8.88, 15.68], [-1.48, 10.36, 15.68], [-1.48, 10.36, 17.77], [0.0, 8.88, 17.77], [-2.96, 8.88, 19.87], [-4.44, 4.44, 19.87], [-4.44, 4.44, 21.97], [-2.96, 8.88, 21.95], [-2.95, 8.87, 24.08], [-4.43, 4.44, 24.03], [2.96, 5.92, 7.3], [-4.44, 7.4, 7.29], [-4.44, 7.4, 9.39], [2.96, 5.92, 9.41], [-2.96, 8.88, 11.49], [-4.44, 7.4, 11.5], [-4.44, 7.4, 13.59], [0.0, 2.96, 13.59], [0.0, 0.0, 15.68], [-4.44, 7.4, 15.68], [-4.44, 7.4, 17.77], [-2.96, 5.92, 17.77], [0.0, 0.0, 19.87], [-4.44, 7.4, 19.87], [-4.43, 7.4, 21.98], [-0.02, 0.03, 21.98], [-5.86, 5.87, 24.1], [-4.44, 7.4, 24.03], [-0.0, 2.96, 7.3], [1.48, 4.44, 7.29], [1.48, 4.44, 9.39], [-0.0, 2.96, 9.41], [2.96, 5.92, 11.49], [1.48, 4.44, 11.5], [1.48, 4.44, 13.59], [0.0, 5.92, 13.59], [0.0, 2.96, 15.68], [1.48, 4.44, 15.68], [1.48, 4.44, 17.77], [-2.96, 8.88, 17.77], [0.0, 2.96, 19.87], [1.48, 4.44, 19.87], [1.49, 4.44, 21.98], [-0.02, 2.95, 21.98], [0.06, 3.01, 24.1], [1.49, 4.46, 24.04], [-0.0, 5.92, 7.3], [1.48, 7.4, 7.29], [1.48, 7.4, 9.39], [-0.0, 5.92, 9.41], [-0.0, 2.96, 11.49], [1.48, 7.4, 11.5], [1.48, 7.4, 13.59], [0.0, 8.88, 13.59], [0.0, 5.92, 15.68], [1.48, 7.4, 15.68], [1.48, 7.4, 17.77], [-2.96, 11.84, 17.77], [-0.0, 5.92, 19.87], [-1.48, 1.48, 19.86], [-1.48, 1.48, 21.92], [0.02, 5.94, 21.99], [-0.05, 5.88, 24.11], [-1.47, 1.49, 24.42], [-0.9, 8.66, 36.13], [-0.76, 7.38, 34.3], [-0.9, 8.66, 32.52], [-0.76, 7.4, 30.73], [-0.9, 8.65, 28.9], [-0.64, 7.44, 27.07], [-2.14, 10.63, 36.13], [-2.0, 9.35, 34.3], [-2.14, 10.63, 32.52], [-1.98, 9.36, 30.71], [-2.13, 10.63, 28.9], [-1.94, 9.39, 27.07], [-0.41, 0.77, 36.13], [-3.23, 11.32, 34.3], [-0.41, 0.77, 32.52], [-3.22, 11.33, 30.72], [-0.48, 0.77, 28.86], [-3.15, 11.34, 27.09], [-1.64, 2.74, 36.13], [-1.5, 1.46, 34.3], [-1.64, 2.74, 32.52], [-1.49, 1.47, 30.68], [-1.66, 2.69, 28.88], [-1.45, 1.5, 25.99], [-1.89, 6.69, 36.13], [-1.75, 5.41, 34.3], [-1.89, 6.69, 32.52], [-1.73, 5.42, 30.69], [-1.9, 6.69, 28.9], [-1.68, 5.47, 27.04], [-3.12, 8.66, 36.13], [-2.98, 7.38, 34.3], [-3.12, 8.66, 32.52], [-2.99, 7.39, 30.72], [-3.12, 8.66, 28.92], [-2.92, 7.42, 27.08], [1.56, 4.72, 36.13], [-4.21, 9.35, 34.3], [1.56, 4.72, 32.52], [-4.21, 9.36, 30.7], [1.55, 4.71, 28.88], [-4.16, 9.37, 27.04], [0.33, 6.69, 36.13], [0.47, 5.41, 34.3], [0.33, 6.69, 32.52], [0.49, 5.4, 30.73], [0.28, 6.67, 28.98], [0.58, 5.51, 27.13], [-2.88, 4.72, 36.13], [-2.73, 3.43, 34.3], [-2.88, 4.72, 32.52], [-2.72, 3.45, 30.72], [-2.88, 4.72, 28.91], [-2.67, 3.51, 27.1], [-4.11, 6.69, 36.13], [-3.97, 5.41, 34.3], [-4.11, 6.69, 32.52], [-3.96, 5.42, 30.71], [-4.15, 6.69, 28.87], [-3.91, 5.44, 27.06], [0.57, 2.74, 36.13], [-5.2, 7.38, 34.3], [0.57, 2.74, 32.52], [-5.2, 7.38, 30.71], [0.56, 2.71, 28.91], [0.74, 1.5, 27.0], [-0.66, 4.72, 36.13], [-0.52, 3.43, 34.3], [-0.66, 4.72, 32.52], [-0.51, 3.44, 30.73], [-0.68, 4.67, 28.87], [-0.46, 3.42, 27.1]], "largest_force_eV_per_A": 0.064}, "run_times": ["structure search with the learned potential PET-MAD and D3 (180 atoms): 271 s on 16 vCPUs (AMD EPYC).", "r²SCAN+rVV10 potentials and edges of a bulk crystal in our DFT code (2 atoms): 6 s on 16 vCPUs (Intel Xeon).", "HSE06 band edges of a bulk crystal in our DFT code (2 atoms): 4 s on 16 vCPUs (AMD EPYC).", "r²SCAN+rVV10 relaxation of a slab in our DFT code, 3 runs (72 to 180 atoms): 57 to 454 s each on 16 vCPUs (AMD EPYC, Intel Xeon).", "r²SCAN+rVV10 single point of a slab in our DFT code, 3 runs (72 to 180 atoms): 40 to 197 s each on 16 vCPUs (AMD EPYC, Intel Xeon)."]}